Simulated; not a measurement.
{"material": "R-3c LaAlO₃(0001) on Cmc2₁ Si₂N₂O(110)", "family": "junctions of semiconductors and insulators", "design": {"substrate": "Si2N2O", "film": "LaAlO3", "fit": 1}, "method": "One abrupt interface between two stoichiometric slabs in vacuum, at 0 K, with the film strained to the substrate. Indices are on the axes of each space group's standard setting. Each crystal was relaxed beforehand in r²SCAN+rVV10 in VASP. The learned potential PET-MAD ranked its faces and endings, and with D3 chose the arrangement, and but for magnetic metals and some other magnets set the film's thinning and inner displacements and each slab's far face, which DFT holds as they are. r²SCAN+rVV10 in our DFT code (PAW, 480 eV, dipole correction) relaxed up to 6 Å on each side of the interface, and the same atoms of each slab alone, for up to three pairs of endings. The values are those of the pair with the highest work of separation less the cost of its two cuts, which is the potential's less what the bare slabs gain in DFT. Band edges are those of the unstrained bulk crystals in HSE06, plus any spin–orbit shift from r²SCAN in VASP, lined up by the atoms' potentials in each slab's middle, and followed to the interface along any field there.", "check_against_measurements": {"summary": "The valence offsets were compared with published measurements on 103 pairs, whatever face was measured, and the conduction offsets on 40, many of them derived from measured gaps. They were 0.91 and 0.93 eV off (root mean square). Half of the valence offsets were within 0.38 eV, but 19 missed by over 1 eV, and the worst by 3.9 eV. Sorted afterwards, those with a face that is said to be made neutral by a partly filled plane, or with a warning of a field, did no better than predicting no change, and those with a gap of over 6 eV were about 1.2 eV off. The work and the dipole are unchecked. About a fifth of the library was added after this comparison: most of its magnets, ordered alloys and semimetals, every crystal of over 24 atoms, and those with Pr, Nd or a noble gas.", "properties": {"valence offset": {"bar": "missed, with a mean error in a change of 0.92 eV, against a bar of 0.35 and 1.76 for predicting no change", "least_change_taken_as_resolved": "0.95 eV"}, "conduction offset": {"bar": "missed, with a mean error in a change of 0.70 eV, against a bar of 0.35 and 1.42 for predicting no change", "least_change_taken_as_resolved": "0.95 eV"}}}, "warnings": ["Nothing tests how far the two crystals would react in time, or whether this interface could be grown. Other faces, endings or oxygen contents can give very different values."], "caution": "Some of these results are doubtful; see the notes after them.", "substrate": {"formula": "Si2N2O", "space_group": "Cmc2_1", "lattice_lengths_A": [8.874, 5.489, 4.849], "face": "(110)", "cells_in_the_ending": 1, "outer_planes_before_relaxing": "SiN, O at 0.6 Å, N at 1.2 Å, Si₂ at 1.6 Å", "on_the_relaxed_bare_face": "each element's outermost atom lies at a depth of 0.0 Å for N, 0.4 Å for Si and 0.5 Å for O", "hse06_gap_eV": 6.65, "r2scan_rvv10_gap_without_spin_orbit_coupling_eV": 5.54, "spin_orbit_coupling_included": false, "bare_ionisation_energy_eV": 7.83, "bare_electron_affinity_eV": 1.18}, "film": {"formula": "LaAlO3", "space_group": "R-3c", "lattice_lengths_A": [5.35, 5.35, 13.066], "face": "(0001)", "cells_in_the_ending": 2, "outer_planes_before_relaxing": "LaO₃, Al₂ at 1.1 Å, La₂O₆ at 2.2 Å", "on_the_relaxed_bare_face": "each element's outermost atom lies at a depth of 0.0 Å for O, 0.2 Å for La and 1.4 Å for Al", "note": "The lattice lengths are the unstrained crystal's, and the bare levels the strained film's.", "hse06_gap_eV": 5.24, "r2scan_rvv10_gap_without_spin_orbit_coupling_eV": 4.34, "spin_orbit_coupling_included": true, "bare_ionisation_energy_eV": 7.03, "bare_electron_affinity_eV": 1.78}, "fit": "2 cells of LaAlO₃(0001) on 2 of Si₂N₂O(110), with [2-1-10] along [1-10], in 50.6 Å² and 170 atoms; the film is strained by +4.7% and −2.5% in the plane and −0.2% along its normal", "values": {"valence_offset_eV": -1.93, "conduction_offset_eV": -3.34, "work_of_separation_J_per_m2": 2.15, "shortest_distance_across_A": 1.67, "interface_dipole_eV": -2.73, "alignment": "staggered (type II), with the lower conduction edge in LaAlO₃ and the higher valence edge in Si₂N₂O"}, "standard_errors": {}, "definitions": {"valence_offset_eV": "The film's valence edge less the substrate's.", "conduction_offset_eV": "The film's conduction edge less the substrate's.", "work_of_separation_J_per_m2": "The energy to part the interface into two relaxed slabs, with the film still strained.", "shortest_distance_across_A": "The shortest distance between an atom of the substrate and one of the film.", "interface_dipole_eV": "How far joining raises the film's levels against the substrate's, from where a common vacuum level puts them."}, "search": ["the learned potential PET-MAD, with D3's dispersion, relaxed 32 placings, and has a work of separation of 2.28 J/m² for this one", "Si₂N₂O ends, before relaxing and in one cell of its face, in SiN, O at 0.6 Å, N at 1.2 Å, Si₂ at 1.6 Å", "LaAlO₃(0001) is made neutral by a partly filled outer plane, and ends, before relaxing and in 2 cells of its face, in LaO₃, Al₂ at 1.1 Å, La₂O₆ at 2.2 Å"], "other_endings": [], "bonding": "shortest distance across 1.67 Å (O–Si, the film's atom first); contacts within 1.17 times their covalent radii and 0.7 Å of both atoms' shortest: O–Si 4.0 per nm² at 1.67–1.70 Å, La–N 2.0 per nm² at 2.26 Å", "structure": {"cell_A": [[0.0, 5.217, 0.0], [-9.698, 0.0, 0.0], [0.0, 0.0, 51.84]], "symbols": "N Si O N Si Si N O Si N N Si O N Si Si N O Si N N Si O N Si Si N O Si N N Si O N Si Si N O Si N N Si O N Si Si N O Si N N Si O N Si Si N O Si N N Si O N Si Si N O Si N N Si O N Si Si N O Si N La O O O Al Al La O O O La O O O Al Al La O O O La O O O Al Al La O O O La O O O Al Al La O O O La O O O Al Al La O O O La O O O Al Al La O O O La O O O Al Al La O O O La O O O Al Al La O O O La O O O Al Al O O La O", "substrate_atoms": 80, "positions_from_the_learned_potential_A": [[-4.12, 2.26, 6.75], [-2.62, 2.62, 7.17], [-2.03, 4.1, 7.28], [-1.67, 1.46, 7.91], [-9.67, 1.68, 8.15], [-2.42, 0.01, 8.43], [-4.1, 0.19, 8.72], [-4.63, 2.77, 9.39], [-0.0, 4.31, 9.84], [-1.68, 4.71, 9.9], [-4.1, 4.51, 11.38], [-2.43, 4.88, 11.44], [-2.17, 1.17, 11.97], [-1.68, 3.77, 12.53], [-0.0, 4.01, 12.85], [-2.43, 2.33, 13.09], [-4.1, 2.56, 13.4], [-4.59, 5.16, 13.96], [-0.0, 1.45, 14.5], [-1.68, 1.84, 14.56], [-4.1, 1.61, 16.04], [-2.43, 1.99, 16.1], [-2.17, 3.5, 16.64], [-1.68, 0.89, 17.2], [-0.0, 1.12, 17.52], [-2.43, 4.66, 17.75], [-4.1, 4.89, 18.07], [-4.59, 2.27, 18.63], [-9.69, 3.79, 19.17], [-1.67, 4.14, 19.2], [-4.11, 3.89, 20.72], [-2.46, 4.39, 20.71], [-2.45, 0.79, 20.92], [-1.68, 3.32, 21.84], [-9.67, 3.43, 22.15], [-2.47, 1.79, 22.2], [-4.05, 2.1, 22.9], [-4.62, 4.67, 23.33], [-0.03, 0.83, 23.61], [-1.65, 1.08, 23.44], [-8.97, 2.26, 6.75], [-7.47, 2.62, 7.17], [-6.88, 4.1, 7.28], [-6.52, 1.46, 7.91], [-4.82, 1.68, 8.15], [-7.27, 0.01, 8.43], [-8.95, 0.19, 8.72], [-9.48, 2.77, 9.39], [-4.85, 4.31, 9.84], [-6.53, 4.71, 9.9], [-8.95, 4.51, 11.38], [-7.28, 4.88, 11.44], [-7.02, 1.17, 11.97], [-6.52, 3.77, 12.53], [-4.85, 4.01, 12.85], [-7.27, 2.33, 13.09], [-8.95, 2.56, 13.4], [-9.44, 5.16, 13.96], [-4.85, 1.45, 14.5], [-6.52, 1.84, 14.56], [-8.95, 1.61, 16.04], [-7.27, 1.99, 16.1], [-7.02, 3.5, 16.64], [-6.52, 0.89, 17.2], [-4.85, 1.12, 17.52], [-7.27, 4.66, 17.75], [-8.95, 4.89, 18.07], [-9.44, 2.27, 18.63], [-4.86, 3.78, 19.18], [-6.52, 4.19, 19.23], [-8.94, 3.99, 20.7], [-7.25, 4.36, 20.8], [-6.95, 0.62, 21.37], [-6.51, 3.23, 21.87], [-4.86, 3.48, 22.23], [-7.21, 1.78, 22.52], [-8.92, 1.96, 22.62], [-9.29, 4.5, 23.35], [-4.98, 0.95, 23.87], [-6.55, 1.43, 24.02], [-7.55, 4.58, 44.83], [-5.36, 0.37, 44.54], [-7.44, 2.21, 44.66], [-0.11, 4.76, 45.09], [-0.87, 4.68, 43.57], [-5.94, 1.86, 43.65], [-4.2, 4.68, 42.77], [-8.97, 4.49, 42.64], [-6.37, 3.52, 42.76], [-6.83, 0.9, 42.41], [-8.95, 2.01, 42.58], [-4.26, 2.0, 42.7], [-1.51, 0.87, 42.74], [-1.89, 3.5, 42.76], [-7.35, 4.62, 41.52], [-2.55, 2.08, 41.75], [-0.95, 4.68, 40.44], [-5.72, 4.75, 40.47], [-8.37, 0.54, 40.39], [-7.95, 3.16, 40.56], [-5.64, 2.08, 40.48], [-0.86, 2.2, 40.53], [-3.4, 3.26, 40.48], [-3.17, 0.66, 40.6], [-4.09, 4.66, 39.45], [-8.93, 2.04, 39.41], [-7.3, 4.64, 38.34], [-2.45, 4.53, 38.33], [-9.56, 3.47, 38.37], [-0.18, 0.86, 38.3], [-2.45, 2.03, 38.34], [-7.3, 1.93, 38.33], [-4.71, 0.87, 38.37], [-5.03, 3.47, 38.3], [-0.83, 4.67, 37.25], [-5.68, 2.06, 37.25], [-4.06, 4.69, 36.16], [-8.9, 4.79, 36.17], [-1.79, 0.64, 36.13], [-1.48, 3.25, 36.2], [-8.91, 2.08, 36.16], [-4.06, 2.19, 36.17], [-6.64, 3.25, 36.13], [-6.33, 0.64, 36.2], [-7.29, 4.66, 35.08], [-2.45, 2.06, 35.08], [-0.83, 4.64, 33.99], [-5.68, 4.53, 33.99], [-3.1, 3.47, 34.03], [-3.41, 0.86, 33.96], [-5.68, 2.03, 33.99], [-0.83, 1.93, 33.99], [-7.95, 0.87, 34.03], [-8.26, 3.47, 33.96], [-4.06, 4.67, 32.9], [-8.91, 2.06, 32.9], [-7.3, 4.69, 31.82], [-2.44, 4.79, 31.82], [-5.02, 0.64, 31.78], [-4.71, 3.25, 31.85], [-2.45, 2.08, 31.82], [-7.29, 2.19, 31.82], [-0.18, 3.25, 31.78], [-9.56, 0.64, 31.85], [-0.81, 4.68, 30.74], [-5.63, 2.04, 30.72], [-4.11, 4.64, 29.69], [-8.84, 4.5, 29.63], [-6.32, 3.38, 29.58], [-6.51, 0.79, 29.6], [-8.8, 2.03, 29.74], [-3.98, 1.95, 29.74], [-1.34, 0.96, 29.71], [-1.77, 3.56, 29.56], [-7.18, 4.64, 28.43], [-2.44, 2.1, 28.65], [-0.75, 4.76, 27.54], [-5.5, 4.79, 27.43], [-8.12, 0.73, 27.55], [-7.85, 3.3, 27.27], [-5.67, 2.03, 27.38], [-0.72, 2.27, 27.41], [-3.52, 3.18, 27.48], [-2.97, 0.64, 27.73], [-3.78, 4.78, 26.57], [-8.8, 2.0, 26.59], [-2.21, 4.46, 25.71], [-9.49, 1.22, 25.21], [-2.25, 2.15, 25.35], [-4.35, 0.92, 25.44]], "relaxed_positions_A": [[-4.12, 2.26, 6.75], [-2.62, 2.62, 7.17], [-2.03, 4.1, 7.28], [-1.67, 1.46, 7.91], [-9.67, 1.68, 8.15], [-2.42, 0.01, 8.43], [-4.1, 0.19, 8.72], [-4.63, 2.77, 9.39], [-0.0, 4.31, 9.84], [-1.68, 4.71, 9.9], [-4.1, 4.51, 11.38], [-2.43, 4.88, 11.44], [-2.17, 1.17, 11.97], [-1.68, 3.77, 12.53], [-0.0, 4.01, 12.85], [-2.43, 2.33, 13.09], [-4.1, 2.56, 13.4], [-4.59, 5.16, 13.96], [-0.0, 1.45, 14.5], [-1.68, 1.84, 14.56], [-4.1, 1.61, 16.04], [-2.43, 1.99, 16.1], [-2.17, 3.5, 16.64], [-1.68, 0.89, 17.2], [-0.0, 1.12, 17.52], [-2.43, 4.66, 17.75], [-4.1, 4.89, 18.07], [-4.59, 2.27, 18.63], [-9.69, 3.79, 19.16], [-1.67, 4.14, 19.21], [-4.12, 3.88, 20.73], [-2.47, 4.38, 20.71], [-2.46, 0.78, 20.92], [-1.69, 3.32, 21.85], [-9.68, 3.43, 22.15], [-2.48, 1.78, 22.19], [-4.06, 2.09, 22.9], [-4.63, 4.65, 23.36], [-0.04, 0.82, 23.6], [-1.67, 1.05, 23.43], [-8.97, 2.26, 6.75], [-7.47, 2.62, 7.17], [-6.88, 4.1, 7.28], [-6.52, 1.46, 7.91], [-4.82, 1.68, 8.15], [-7.27, 0.01, 8.43], [-8.95, 0.19, 8.72], [-9.48, 2.77, 9.39], [-4.85, 4.31, 9.84], [-6.53, 4.71, 9.9], [-8.95, 4.51, 11.38], [-7.28, 4.88, 11.44], [-7.02, 1.17, 11.97], [-6.52, 3.77, 12.53], [-4.85, 4.01, 12.85], [-7.27, 2.33, 13.09], [-8.95, 2.56, 13.4], [-9.44, 5.16, 13.96], [-4.85, 1.45, 14.5], [-6.52, 1.84, 14.56], [-8.95, 1.61, 16.04], [-7.27, 1.99, 16.1], [-7.02, 3.5, 16.64], [-6.52, 0.89, 17.2], [-4.85, 1.12, 17.52], [-7.27, 4.66, 17.75], [-8.95, 4.89, 18.07], [-9.44, 2.27, 18.63], [-4.86, 3.78, 19.17], [-6.53, 4.19, 19.24], [-8.94, 4.0, 20.7], [-7.25, 4.36, 20.8], [-6.94, 0.62, 21.4], [-6.52, 3.23, 21.89], [-4.87, 3.48, 22.24], [-7.23, 1.79, 22.53], [-8.94, 1.95, 22.63], [-9.31, 4.48, 23.37], [-5.0, 0.94, 23.87], [-6.56, 1.44, 24.05], [-7.56, 4.6, 44.81], [-5.37, 0.39, 44.53], [-7.45, 2.23, 44.65], [-0.12, 4.78, 45.08], [-0.88, 4.7, 43.56], [-5.95, 1.88, 43.64], [-4.21, 4.7, 42.76], [-8.98, 4.51, 42.63], [-6.38, 3.54, 42.74], [-6.84, 0.92, 42.39], [-8.96, 2.03, 42.57], [-4.27, 2.02, 42.69], [-1.52, 0.89, 42.73], [-1.9, 3.52, 42.74], [-7.36, 4.64, 41.51], [-2.56, 2.1, 41.74], [-0.96, 4.7, 40.43], [-5.73, 4.77, 40.46], [-8.38, 0.56, 40.38], [-7.96, 3.18, 40.55], [-5.65, 2.1, 40.47], [-0.87, 2.22, 40.52], [-3.41, 3.28, 40.47], [-3.18, 0.68, 40.59], [-4.1, 4.68, 39.44], [-8.94, 2.05, 39.4], [-7.31, 4.66, 38.32], [-2.46, 4.55, 38.32], [-9.57, 3.49, 38.36], [-0.19, 0.88, 38.29], [-2.46, 2.05, 38.32], [-7.31, 1.95, 38.32], [-4.72, 0.89, 38.36], [-5.04, 3.49, 38.29], [-0.84, 4.68, 37.24], [-5.69, 2.08, 37.24], [-4.07, 4.71, 36.15], [-8.91, 4.81, 36.16], [-1.8, 0.66, 36.12], [-1.49, 3.27, 36.18], [-8.92, 2.1, 36.15], [-4.07, 2.21, 36.16], [-6.65, 3.27, 36.12], [-6.34, 0.66, 36.18], [-7.3, 4.68, 35.07], [-2.46, 2.08, 35.07], [-0.84, 4.66, 33.98], [-5.69, 4.55, 33.98], [-3.11, 3.49, 34.02], [-3.42, 0.88, 33.94], [-5.69, 2.05, 33.98], [-0.84, 1.95, 33.98], [-7.96, 0.89, 34.02], [-8.27, 3.49, 33.94], [-4.07, 4.68, 32.89], [-8.92, 2.08, 32.89], [-7.31, 4.71, 31.81], [-2.45, 4.81, 31.81], [-5.03, 0.66, 31.77], [-4.72, 3.27, 31.84], [-2.46, 2.1, 31.81], [-7.3, 2.21, 31.81], [-0.19, 3.27, 31.77], [-9.57, 0.66, 31.84], [-0.82, 4.7, 30.71], [-5.63, 2.06, 30.69], [-4.12, 4.66, 29.65], [-8.84, 4.51, 29.62], [-6.33, 3.4, 29.56], [-6.52, 0.81, 29.59], [-8.81, 2.06, 29.7], [-3.97, 1.96, 29.74], [-1.33, 0.98, 29.7], [-1.78, 3.58, 29.54], [-7.18, 4.67, 28.42], [-2.44, 2.12, 28.62], [-0.74, 4.78, 27.49], [-5.51, 4.82, 27.42], [-8.13, 0.76, 27.54], [-7.88, 3.32, 27.26], [-5.71, 2.04, 27.28], [-0.73, 2.31, 27.39], [-3.56, 3.18, 27.45], [-2.96, 0.65, 27.72], [-3.78, 4.8, 26.56], [-8.82, 2.02, 26.56], [-2.21, 4.48, 25.71], [-9.53, 1.21, 25.22], [-2.27, 2.17, 25.29], [-4.35, 0.93, 25.44]], "largest_force_eV_per_A": 0.045}, "notes_on_the_results": {"warnings": ["LaAlO₃'s bare levels, and so the dipole, are those of its partly filled plane, and may be far from a real surface's. So may the line-up, where the crystals hardly bond."]}, "run_times": ["structure search with the learned potential PET-MAD and D3 (170 atoms): 718 s on 16 vCPUs (AMD EPYC).", "r²SCAN+rVV10 potentials and edges of a bulk crystal in our DFT code, 2 runs (10 atoms): 9 to 12 s each on 16 vCPUs (AMD EPYC, Intel Xeon).", "HSE06 band edges of a bulk crystal in our DFT code, 2 runs (10 atoms): 6 to 7 s each on 16 vCPUs (AMD EPYC).", "r²SCAN+rVV10 relaxation of a slab in our DFT code, 3 runs (80 to 170 atoms): 38 to 402 s each on 16 vCPUs (AMD EPYC, Intel Xeon).", "r²SCAN+rVV10 single point of a slab in our DFT code, 3 runs (80 to 170 atoms): 25 to 100 s each on 16 vCPUs (AMD EPYC, Intel Xeon)."]}